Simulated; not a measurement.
{"series": "Ordered monolayers: R = 1H,1H,2H,2H-perfluorodecyl; bare β-Ga₂O₃(010), rebuilt into ridges; 2.91 molecules per nm²", "what_changes": "the head", "about": "These values are gathered from the members' own records, and the series may have further members that aren't given here. A pair of members is compared in the methods that have both. The methods disagree on it if two put it in opposite orders, each by more than any stated margin, and it's otherwise too close to tell if one is within that margin. Signs are counted likewise. A percentage is null where the mean size is within the margin. Agreement between methods doesn't show that they're right.", "quantities": [{"quantity": "the energy of the equation, per molecule, in eV", "methods_and_checks": ["Plane-wave PAW DFT in VASP 6.6.1, at 0 K with no vibrations. rev-vdW-DF2 relaxed the structures, and r²SCAN+rVV10, optB88-vdW and BEEF-vdW are single points on those. These calculations missed our marks against measured monolayers, as their changes of work function are off by 69 to 87%, mostly too negative, and their energies are unchecked. A second, harder search of 55 random layers found a packing over 0.1 eV lower for 3 of them, by up to 0.3 eV (16%). It moved their changes of work function, which depend strongly on the packing, by about 0.14 eV (12%) on average, and by up to 1.6 eV."], "members": [{"member": "R–COOH → RCOO* + H*", "rev-vdW-DF2": -2.76, "r²SCAN+rVV10": -3.3, "optB88-vdW": -3.36, "BEEF-vdW": -2.57}, {"member": "R–NH₂ → RNH₂*", "rev-vdW-DF2": -2.1, "r²SCAN+rVV10": -2.42, "optB88-vdW": -2.61, "BEEF-vdW": -1.93}, {"member": "R–OH → RO* + H*", "note": "One of the face's Ga has moved by 1.2 Å under the layer, and the values include that change of the face.", "rev-vdW-DF2": -2.21, "r²SCAN+rVV10": -2.71, "optB88-vdW": -2.7}, {"member": "R–PO(OH)₂ → RPO₃H* + H*", "note": "Protons moved as it relaxed. In each cell the molecules have given 4 to the face, where by the equation they give 2. The values are of the relaxed structure.", "rev-vdW-DF2": -4.01, "r²SCAN+rVV10": -4.68, "optB88-vdW": -4.64, "BEEF-vdW": -3.65}, {"member": "R–SH → RS* + H*", "rev-vdW-DF2": -2.54, "r²SCAN+rVV10": -2.92, "optB88-vdW": -3.05, "BEEF-vdW": -2.56}, {"member": "R–SO₃H → RSO₃* + H*", "rev-vdW-DF2": -3.39, "r²SCAN+rVV10": -4.01, "optB88-vdW": -4.03, "BEEF-vdW": -3.14}]}, {"quantity": "the change of work function, in eV", "methods_and_checks": ["Plane-wave PAW DFT in VASP 6.6.1, at 0 K with no vibrations. rev-vdW-DF2 relaxed the structures, and r²SCAN+rVV10, optB88-vdW and BEEF-vdW are single points on those. These calculations missed our marks against measured monolayers, as their changes of work function are off by 69 to 87%, mostly too negative, and their energies are unchecked. A second, harder search of 55 random layers found a packing over 0.1 eV lower for 3 of them, by up to 0.3 eV (16%). It moved their changes of work function, which depend strongly on the packing, by about 0.14 eV (12%) on average, and by up to 1.6 eV."], "members": [{"member": "R–COOH → RCOO* + H*"}, {"member": "R–NH₂ → RNH₂*", "rev-vdW-DF2": -0.86, "r²SCAN+rVV10": -0.87, "optB88-vdW": -0.86, "BEEF-vdW": -0.84}, {"member": "R–OH → RO* + H*", "note": "One of the face's Ga has moved by 1.2 Å under the layer, and the values include that change of the face."}, {"member": "R–PO(OH)₂ → RPO₃H* + H*", "note": "Protons moved as it relaxed. In each cell the molecules have given 4 to the face, where by the equation they give 2. The values are of the relaxed structure.", "rev-vdW-DF2": -0.17, "r²SCAN+rVV10": -0.16, "optB88-vdW": -0.16, "BEEF-vdW": -0.1}, {"member": "R–SH → RS* + H*"}, {"member": "R–SO₃H → RSO₃* + H*", "rev-vdW-DF2": -1.12, "r²SCAN+rVV10": -1.17, "optB88-vdW": -1.13, "BEEF-vdW": -1.07}]}]}